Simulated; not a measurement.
{"material": "Pnma BaCO₃(101) on I4/mmm Ba₂HfS₄(001)", "family": "junctions of semiconductors and insulators", "design": {"substrate": "Ba2HfS4", "film": "BaCO3", "fit": 1}, "method": "One abrupt interface between two stoichiometric slabs in vacuum, at 0 K, with the film strained to the substrate. Indices are on the axes of each space group's standard setting. Each crystal was relaxed beforehand in r²SCAN+rVV10 in VASP. The learned potential PET-MAD ranked its faces and endings, and with D3 chose the arrangement, and but for magnetic metals and some other magnets set the film's thinning and inner displacements and each slab's far face, which DFT holds as they are. r²SCAN+rVV10 in our DFT code (PAW, 480 eV, dipole correction) relaxed up to 6 Å on each side of the interface, and the same atoms of each slab alone, for up to three pairs of endings. The values are those of the pair with the highest work of separation less the cost of its two cuts, which is the potential's less what the bare slabs gain in DFT. Band edges are those of the unstrained bulk crystals in HSE06, plus any spin–orbit shift from r²SCAN in VASP, lined up by the atoms' potentials in each slab's middle, and followed to the interface along any field there.", "check_against_measurements": {"summary": "The valence offsets were compared with published measurements on 103 pairs, whatever face was measured, and the conduction offsets on 40, many of them derived from measured gaps. They were 0.91 and 0.93 eV off (root mean square). Half of the valence offsets were within 0.38 eV, but 19 missed by over 1 eV, and the worst by 3.9 eV. Sorted afterwards, those with a face that is said to be made neutral by a partly filled plane, or with a warning of a field, did no better than predicting no change, and those with a gap of over 6 eV were about 1.2 eV off. The work and the dipole are unchecked. About a fifth of the library was added after this comparison: most of its magnets, ordered alloys and semimetals, every crystal of over 24 atoms, and those with Pr, Nd or a noble gas.", "properties": {"valence offset": {"bar": "missed, with a mean error in a change of 0.92 eV, against a bar of 0.35 and 1.76 for predicting no change", "least_change_taken_as_resolved": "0.95 eV"}, "conduction offset": {"bar": "missed, with a mean error in a change of 0.70 eV, against a bar of 0.35 and 1.42 for predicting no change", "least_change_taken_as_resolved": "0.95 eV"}}}, "known_limit": "Our DFT code often warns that a k-mesh, which is shifted off Γ, lacks the crystal's symmetry. For 107 bulk crystals with that warning, the HSE06 gaps were within 0.1 eV of VASP's. Its effect on the slabs is untested.", "warnings": ["Nothing tests how far the two crystals would react in time, or whether this interface could be grown. Other faces, endings or oxygen contents can give very different values."], "caution": "Some of these results are doubtful; see the notes after them.", "substrate": {"formula": "Ba2HfS4", "space_group": "I4/mmm", "lattice_lengths_A": [4.922, 4.922, 15.737], "face": "(001)", "cells_in_the_ending": 1, "outer_planes_before_relaxing": "S, Ba at 0.3 Å, HfS₂ at 2.6 Å", "on_the_relaxed_bare_face": "each element's outermost atom lies at a depth of 0.0 Å for S, 0.4 Å for Ba and 2.5 Å for Hf", "hse06_gap_eV": 1.62, "r2scan_rvv10_gap_without_spin_orbit_coupling_eV": 1.15, "spin_orbit_coupling_included": true, "bare_ionisation_energy_eV": 4.9, "bare_electron_affinity_eV": 3.27}, "film": {"formula": "BaCO3", "space_group": "Pnma", "lattice_lengths_A": [6.271, 5.323, 8.919], "face": "(101)", "cells_in_the_ending": 1, "outer_planes_before_relaxing": "O₂, BaC at 0.3 Å, O₃ at 0.9 Å, BaC at 1.2 Å", "on_the_relaxed_bare_face": "each element's outermost atom lies at a depth of 0.0 Å for O, 0.3 Å for C and 0.3 Å for Ba", "note": "The lattice lengths are the unstrained crystal's, and the bare levels the strained film's.", "hse06_gap_eV": 6.26, "r2scan_rvv10_gap_without_spin_orbit_coupling_eV": 4.91, "spin_orbit_coupling_included": true, "bare_ionisation_energy_eV": 6.34, "bare_electron_affinity_eV": 0.08}, "fit": "2 cells of BaCO₃(101) on 5 of Ba₂HfS₄(001), with [10-1] along [2-10], in 121.1 Å² and 265 atoms; the film is strained by +3.4% and +0.9% in the plane and −1.8% along its normal", "values": {"valence_offset_eV": -2.13, "conduction_offset_eV": 2.51, "work_of_separation_J_per_m2": 0.47, "shortest_distance_across_A": 2.72, "interface_dipole_eV": -0.68, "alignment": "straddling (type I), with the lower conduction edge in Ba₂HfS₄ and the higher valence edge in Ba₂HfS₄"}, "standard_errors": {}, "definitions": {"valence_offset_eV": "The film's valence edge less the substrate's.", "conduction_offset_eV": "The film's conduction edge less the substrate's.", "work_of_separation_J_per_m2": "The energy to part the interface into two relaxed slabs, with the film still strained.", "shortest_distance_across_A": "The shortest distance between an atom of the substrate and one of the film.", "interface_dipole_eV": "How far joining raises the film's levels against the substrate's, from where a common vacuum level puts them."}, "search": ["the learned potential PET-MAD, with D3's dispersion, relaxed 32 placings, and has a work of separation of 0.51 J/m² for this one", "Ba₂HfS₄ ends, before relaxing and in one cell of its face, in S, Ba at 0.3 Å, HfS₂ at 2.6 Å", "BaCO₃ ends, before relaxing and in one cell of its face, in O₂, BaC at 0.3 Å, O₃ at 0.9 Å, BaC at 1.2 Å"], "other_endings": [], "bonding": "shortest distance across 2.72 Å (O–Ba, the film's atom first); contacts within 1.17 times their covalent radii and 0.7 Å of both atoms' shortest: O–Ba 5.0 per nm² at 2.72–2.99 Å, C–Ba 0.8 per nm² at 3.11 Å, Ba–S 3.3 per nm² at 3.12–3.48 Å", "structure": {"cell_A": [[4.922, 9.844, 0.0], [-9.844, 4.922, 0.0], [0.0, 0.0, 56.0]], "symbols": "S Ba Hf S S Ba S S Ba Hf S S Ba S S Ba Hf S S Ba S S Ba Hf S S Ba S S Ba Hf S S Ba S S Ba Hf S S Ba S S Ba Hf S S Ba S S Ba Hf S S Ba S S Ba Hf S S Ba S S Ba Hf S S Ba S S Ba Hf S S Ba S S Ba Hf S S Ba S S Ba Hf S S Ba S S Ba Hf S S Ba S S Ba Hf S S Ba S O O Ba C O O O Ba C O O C Ba O O O C Ba O O O O Ba C O O O Ba C O O C Ba O O O C Ba O O O O Ba C O O O Ba C O O C Ba O O O C Ba O O O O Ba C O O O Ba C O O C Ba O O O C Ba O O O O Ba C O O O Ba C O O C Ba O O O C Ba O O O O Ba C O O O Ba C O O C Ba O O O C Ba O O O O Ba C O O O Ba C O O C Ba O O O C Ba O O O O Ba C O O O Ba C O O C Ba O O O C Ba O O", "substrate_atoms": 105, "positions_from_the_learned_potential_A": [[-0.0, 9.84, 7.02], [-2.46, 7.38, 7.44], [0.0, 9.84, 9.54], [-2.46, 9.84, 9.58], [0.0, 7.38, 9.58], [-2.46, 7.38, 11.82], [-0.0, 9.84, 12.13], [-2.46, 7.38, 14.89], [-0.0, 9.84, 15.21], [-2.46, 7.38, 17.45], [-0.0, 7.38, 17.45], [-2.46, 9.84, 17.45], [-4.92, 4.92, 19.68], [-2.46, 7.38, 20.0], [-0.0, 9.84, 22.76], [-2.46, 7.38, 23.08], [-4.9, 4.96, 25.33], [-2.44, 4.92, 25.27], [-4.93, 7.4, 25.18], [-2.38, 7.52, 27.66], [-4.73, 5.25, 27.82], [-4.93, 4.92, 7.02], [-2.46, 12.3, 7.44], [-4.92, 4.92, 9.54], [-7.38, 4.92, 9.58], [-4.92, 2.46, 9.58], [-2.46, 12.31, 11.82], [-4.92, 4.92, 12.13], [-2.46, 12.31, 14.89], [-4.92, 4.92, 15.21], [-2.46, 12.31, 17.45], [-0.0, 12.31, 17.45], [-7.38, 4.92, 17.45], [-4.92, 9.84, 19.68], [-2.46, 12.31, 20.0], [-4.92, 4.92, 22.76], [-2.46, 12.31, 23.08], [-4.91, 9.83, 25.34], [-2.44, 9.84, 25.33], [-4.96, 12.29, 25.21], [-2.71, 12.46, 27.39], [-4.86, 9.84, 27.84], [-4.93, 9.84, 7.02], [-7.38, 7.38, 7.44], [-4.92, 9.84, 9.54], [-7.38, 9.84, 9.58], [-4.92, 7.38, 9.58], [-7.38, 7.38, 11.82], [-4.92, 9.84, 12.13], [-7.38, 7.38, 14.89], [-4.92, 9.84, 15.21], [-7.38, 7.38, 17.45], [-4.92, 7.38, 17.45], [2.46, 4.92, 17.45], [-9.84, 4.92, 19.68], [-7.38, 7.38, 20.0], [-4.92, 9.84, 22.76], [-7.38, 7.38, 23.08], [4.85, 9.83, 25.31], [-7.4, 4.95, 25.36], [0.03, 2.44, 25.35], [-7.29, 7.25, 27.54], [4.67, 9.64, 27.8], [4.92, 9.84, 7.02], [2.46, 7.38, 7.44], [-4.92, 14.76, 9.54], [2.46, 9.84, 9.58], [-4.92, 12.3, 9.58], [2.46, 7.38, 11.82], [4.92, 9.84, 12.13], [2.46, 7.38, 14.89], [4.92, 9.84, 15.21], [2.46, 7.38, 17.45], [-4.92, 12.31, 17.45], [2.46, 9.84, 17.45], [0.0, 4.92, 19.68], [2.46, 7.38, 20.0], [4.92, 9.84, 22.76], [2.46, 7.38, 23.08], [0.01, 4.89, 25.35], [-7.38, 9.81, 25.3], [0.02, 7.36, 25.41], [2.42, 7.01, 27.63], [0.07, 4.74, 27.95], [-0.0, 4.92, 7.02], [-2.46, 2.46, 7.44], [0.0, 4.92, 9.54], [-2.46, 4.92, 9.58], [0.0, 2.46, 9.58], [-2.46, 2.46, 11.82], [-0.0, 4.92, 12.13], [-2.46, 2.46, 14.89], [-0.0, 4.92, 15.21], [-2.46, 2.46, 17.45], [-0.0, 2.46, 17.45], [-2.46, 4.92, 17.45], [0.0, 9.84, 19.68], [-2.46, 2.46, 20.0], [-0.0, 4.92, 22.76], [-2.46, 2.46, 23.08], [0.01, 9.84, 25.37], [2.43, 9.92, 25.18], [-0.08, 12.34, 25.41], [-2.53, 2.58, 27.5], [0.16, 9.84, 27.89], [1.51, 8.4, 48.98], [3.53, 7.39, 48.97], [-3.84, 13.63, 48.65], [2.77, 8.38, 48.71], [-6.68, 5.47, 48.2], [-8.67, 6.47, 48.21], [3.29, 9.44, 48.15], [-5.7, 9.9, 47.92], [-7.41, 6.5, 47.96], [-6.87, 7.56, 47.43], [1.41, 5.66, 47.09], [1.86, 6.57, 46.32], [0.22, 3.29, 46.38], [-3.85, 13.6, 46.07], [1.11, 7.55, 45.94], [3.1, 6.54, 45.93], [-8.26, 4.76, 45.42], [3.25, 9.34, 45.38], [-7.02, 4.73, 45.08], [-9.01, 5.75, 45.09], [-0.17, 5.08, 44.08], [1.78, 3.95, 44.07], [-5.51, 10.27, 43.77], [1.08, 4.98, 43.7], [-3.41, 12.01, 43.22], [-5.35, 13.15, 43.24], [1.62, 5.93, 43.02], [-7.39, 6.46, 42.92], [-4.11, 13.05, 42.86], [-3.58, 13.94, 42.1], [-0.3, 2.36, 42.03], [0.21, 3.26, 41.26], [3.5, 9.85, 41.2], [-5.51, 10.37, 41.1], [-0.49, 4.29, 40.89], [1.45, 3.16, 40.88], [-4.97, 11.32, 40.41], [1.62, 6.03, 40.34], [-3.72, 11.23, 40.04], [-5.67, 12.35, 40.06], [-1.8, 1.82, 39.04], [0.15, 0.7, 39.03], [-7.14, 7.02, 38.73], [-0.55, 1.72, 38.67], [-5.04, 8.75, 38.19], [-6.98, 9.89, 38.2], [-0.01, 2.67, 37.98], [-4.1, 13.05, 37.88], [-5.74, 9.79, 37.82], [-5.21, 10.69, 37.06], [2.99, 8.95, 36.99], [3.51, 9.85, 36.22], [1.87, 6.59, 36.16], [-7.14, 7.12, 36.06], [2.81, 10.88, 35.85], [4.75, 9.75, 35.84], [-6.6, 8.07, 35.37], [-0.01, 2.77, 35.31], [-5.35, 8.0, 35.02], [-7.32, 9.06, 34.99], [1.46, 8.25, 33.95], [3.45, 7.22, 33.89], [-3.83, 13.59, 33.69], [2.71, 8.24, 33.64], [-6.67, 5.51, 33.08], [-8.66, 6.52, 33.19], [3.25, 9.29, 33.11], [-5.76, 9.72, 32.74], [-7.43, 6.52, 32.78], [-7.0, 7.48, 32.06], [1.32, 5.52, 31.72], [1.77, 6.46, 30.95], [0.25, 3.15, 31.11], [-4.06, 14.28, 31.02], [1.04, 7.5, 30.7], [2.96, 6.39, 30.45], [-7.98, 4.62, 30.24], [3.22, 9.17, 30.51], [-2.32, 13.44, 29.89], [-7.67, 5.8, 29.83], [-3.41, 10.86, 48.98], [-1.39, 9.85, 48.97], [1.08, 11.16, 48.65], [-2.15, 10.85, 48.71], [-1.76, 3.01, 48.2], [-3.74, 4.01, 48.21], [-1.63, 11.9, 48.15], [-0.78, 7.43, 47.92], [-2.49, 4.04, 47.96], [-1.95, 5.1, 47.43], [-3.52, 8.12, 47.09], [-3.06, 9.03, 46.32], [-4.71, 5.75, 46.38], [1.07, 11.14, 46.07], [-3.81, 10.02, 45.94], [-1.82, 9.01, 45.93], [-3.34, 2.3, 45.42], [-1.67, 11.8, 45.38], [-2.1, 2.27, 45.08], [-4.09, 3.29, 45.09], [-5.09, 7.54, 44.08], [-3.14, 6.41, 44.07], [-0.59, 7.81, 43.77], [-3.85, 7.44, 43.7], [1.51, 9.55, 43.22], [-0.42, 10.69, 43.24], [-3.3, 8.39, 43.02], [-2.47, 4.0, 42.92], [0.82, 10.59, 42.86], [1.34, 11.48, 42.1], [-5.23, 4.82, 42.03], [-4.71, 5.72, 41.26], [-1.43, 12.31, 41.2], [-0.59, 7.91, 41.1], [-5.41, 6.75, 40.89], [-3.47, 5.62, 40.88], [-0.05, 8.86, 40.41], [-3.3, 8.49, 40.34], [1.2, 8.77, 40.04], [-0.75, 9.89, 40.06], [-6.72, 4.28, 39.04], [-4.77, 3.16, 39.03], [-2.22, 4.55, 38.73], [-5.47, 4.18, 38.67], [-0.11, 6.29, 38.19], [-2.05, 7.43, 38.2], [-4.93, 5.14, 37.98], [0.82, 10.59, 37.88], [-0.81, 7.33, 37.82], [-0.29, 8.22, 37.06], [-1.93, 11.41, 36.99], [-1.42, 12.31, 36.22], [-3.05, 9.05, 36.16], [-2.21, 4.66, 36.06], [-2.11, 13.34, 35.85], [-0.18, 12.21, 35.84], [-1.67, 5.6, 35.37], [-4.93, 5.24, 35.31], [-0.44, 5.53, 35.0], [-2.4, 6.6, 34.98], [-3.39, 10.79, 34.03], [-1.49, 9.68, 33.59], [1.1, 11.07, 33.84], [-2.21, 10.76, 33.52], [-1.7, 2.98, 33.11], [-3.71, 3.97, 33.08], [-1.72, 11.81, 32.95], [-0.87, 7.13, 32.68], [-2.47, 3.93, 32.7], [-2.02, 4.81, 31.88], [-3.87, 7.67, 31.67], [-3.25, 8.59, 31.02], [-4.93, 5.32, 30.97], [1.27, 10.9, 31.23], [-3.61, 9.82, 31.13], [-2.21, 8.29, 30.3], [-3.24, 2.01, 30.46], [-1.32, 10.93, 30.48], [-2.0, 2.02, 30.09], [-4.05, 2.88, 30.02]], "relaxed_positions_A": [[-0.0, 9.84, 7.02], [-2.46, 7.38, 7.44], [0.0, 9.84, 9.54], [-2.46, 9.84, 9.58], [0.0, 7.38, 9.58], [-2.46, 7.38, 11.82], [0.0, 9.84, 12.13], [-2.46, 7.38, 14.89], [0.0, 9.84, 15.21], [-2.46, 7.38, 17.45], [0.0, 7.38, 17.45], [-2.46, 9.84, 17.45], [-4.92, 4.92, 19.68], [-2.46, 7.38, 20.0], [0.0, 9.84, 22.76], [-2.46, 7.38, 23.08], [-4.91, 4.96, 25.31], [-2.44, 4.94, 25.3], [-4.93, 7.4, 25.22], [-2.39, 7.52, 27.68], [-4.78, 5.2, 27.83], [-4.93, 4.92, 7.02], [-2.46, 12.3, 7.44], [-4.92, 4.92, 9.54], [-7.38, 4.92, 9.58], [-4.92, 2.46, 9.58], [-2.46, 12.31, 11.82], [-4.92, 4.92, 12.13], [-2.46, 12.31, 14.89], [-4.92, 4.92, 15.21], [-2.46, 12.31, 17.45], [0.0, 12.31, 17.45], [-7.38, 4.92, 17.45], [-4.92, 9.84, 19.68], [-2.46, 12.31, 20.0], [-4.92, 4.92, 22.76], [-2.46, 12.31, 23.08], [-4.91, 9.83, 25.35], [-2.45, 9.85, 25.35], [-4.98, 12.29, 25.26], [-2.66, 12.49, 27.4], [-4.87, 9.82, 27.86], [-4.93, 9.84, 7.02], [-7.38, 7.38, 7.44], [-4.92, 9.84, 9.54], [-7.38, 9.84, 9.58], [-4.92, 7.38, 9.58], [-7.38, 7.38, 11.82], [-4.92, 9.84, 12.13], [-7.38, 7.38, 14.89], [-4.92, 9.84, 15.21], [-7.38, 7.38, 17.45], [-4.92, 7.38, 17.45], [2.46, 4.92, 17.45], [-9.84, 4.92, 19.68], [-7.38, 7.38, 20.0], [-4.92, 9.84, 22.76], [-7.38, 7.38, 23.08], [4.85, 9.84, 25.3], [-7.4, 4.95, 25.33], [-0.0, 2.45, 25.33], [-7.33, 7.23, 27.56], [4.75, 9.71, 27.82], [4.92, 9.84, 7.02], [2.46, 7.38, 7.44], [-4.92, 14.76, 9.54], [2.46, 9.84, 9.58], [-4.92, 12.3, 9.58], [2.46, 7.38, 11.82], [4.92, 9.84, 12.13], [2.46, 7.38, 14.89], [4.92, 9.84, 15.21], [2.46, 7.38, 17.45], [-4.92, 12.31, 17.45], [2.46, 9.84, 17.45], [0.0, 4.92, 19.68], [2.46, 7.38, 20.0], [4.92, 9.84, 22.76], [2.46, 7.38, 23.08], [0.0, 4.89, 25.34], [-7.38, 9.8, 25.32], [0.02, 7.36, 25.42], [2.41, 6.98, 27.64], [0.07, 4.73, 27.99], [-0.0, 4.92, 7.02], [-2.46, 2.46, 7.44], [0.0, 4.92, 9.54], [-2.46, 4.92, 9.58], [0.0, 2.46, 9.58], [-2.46, 2.46, 11.82], [0.0, 4.92, 12.13], [-2.46, 2.46, 14.89], [0.0, 4.92, 15.21], [-2.46, 2.46, 17.45], [0.0, 2.46, 17.45], [-2.46, 4.92, 17.45], [0.0, 9.84, 19.68], [-2.46, 2.46, 20.0], [0.0, 4.92, 22.76], [-2.46, 2.46, 23.08], [0.01, 9.85, 25.35], [2.43, 9.9, 25.23], [-0.07, 12.34, 25.38], [-2.54, 2.58, 27.52], [0.14, 9.86, 27.9], [1.5, 8.39, 48.96], [3.52, 7.38, 48.95], [-3.85, 13.62, 48.63], [2.76, 8.37, 48.69], [-6.69, 5.46, 48.18], [-8.68, 6.46, 48.19], [3.28, 9.43, 48.13], [-5.71, 9.89, 47.91], [-7.42, 6.49, 47.95], [-6.88, 7.55, 47.41], [1.4, 5.65, 47.08], [1.85, 6.56, 46.3], [0.21, 3.28, 46.37], [-3.86, 13.59, 46.05], [1.1, 7.54, 45.93], [3.09, 6.53, 45.92], [-8.27, 4.75, 45.41], [3.24, 9.33, 45.37], [-7.03, 4.72, 45.07], [-9.02, 5.74, 45.08], [-0.18, 5.07, 44.06], [1.77, 3.94, 44.05], [-5.52, 10.26, 43.76], [1.07, 4.97, 43.69], [-3.42, 12.0, 43.21], [-5.36, 13.14, 43.22], [1.61, 5.92, 43.01], [-7.4, 6.45, 42.9], [-4.12, 13.04, 42.85], [-3.59, 13.93, 42.08], [-0.31, 2.35, 42.01], [0.2, 3.25, 41.24], [3.49, 9.84, 41.18], [-5.52, 10.36, 41.08], [-0.5, 4.28, 40.88], [1.44, 3.15, 40.87], [-4.98, 11.31, 40.4], [1.61, 6.02, 40.33], [-3.73, 11.22, 40.02], [-5.68, 12.34, 40.04], [-1.81, 1.81, 39.02], [0.14, 0.69, 39.01], [-7.15, 7.01, 38.72], [-0.56, 1.71, 38.65], [-5.05, 8.74, 38.17], [-6.99, 9.88, 38.18], [-0.02, 2.66, 37.97], [-4.11, 13.04, 37.86], [-5.75, 9.78, 37.81], [-5.22, 10.68, 37.04], [2.98, 8.94, 36.97], [3.5, 9.84, 36.2], [1.86, 6.58, 36.15], [-7.15, 7.11, 36.04], [2.8, 10.87, 35.84], [4.74, 9.74, 35.83], [-6.61, 8.06, 35.36], [-0.02, 2.76, 35.29], [-5.36, 7.99, 35.01], [-7.33, 9.06, 34.99], [1.46, 8.25, 33.95], [3.45, 7.22, 33.9], [-3.84, 13.58, 33.66], [2.71, 8.24, 33.64], [-6.67, 5.5, 33.1], [-8.66, 6.53, 33.21], [3.24, 9.28, 33.09], [-5.77, 9.73, 32.7], [-7.43, 6.52, 32.81], [-6.98, 7.48, 32.09], [1.32, 5.52, 31.77], [1.76, 6.46, 30.99], [0.25, 3.15, 31.09], [-4.09, 14.28, 31.04], [1.04, 7.49, 30.73], [2.95, 6.38, 30.49], [-7.99, 4.63, 30.29], [3.21, 9.17, 30.47], [-2.33, 13.45, 29.95], [-7.66, 5.81, 29.92], [-3.42, 10.85, 48.96], [-1.4, 9.84, 48.95], [1.07, 11.15, 48.63], [-2.16, 10.84, 48.69], [-1.77, 3.0, 48.18], [-3.75, 4.0, 48.19], [-1.64, 11.89, 48.13], [-0.79, 7.42, 47.91], [-2.5, 4.03, 47.95], [-1.96, 5.09, 47.41], [-3.53, 8.11, 47.08], [-3.07, 9.02, 46.3], [-4.72, 5.74, 46.37], [1.06, 11.13, 46.05], [-3.82, 10.01, 45.93], [-1.83, 9.0, 45.92], [-3.35, 2.29, 45.41], [-1.68, 11.79, 45.37], [-2.11, 2.26, 45.07], [-4.1, 3.28, 45.08], [-5.1, 7.53, 44.06], [-3.15, 6.4, 44.05], [-0.6, 7.8, 43.76], [-3.86, 7.43, 43.69], [1.5, 9.54, 43.21], [-0.43, 10.68, 43.22], [-3.31, 8.38, 43.01], [-2.48, 3.99, 42.9], [0.81, 10.58, 42.85], [1.33, 11.47, 42.08], [-5.24, 4.81, 42.01], [-4.72, 5.71, 41.24], [-1.44, 12.3, 41.18], [-0.6, 7.9, 41.08], [-5.42, 6.74, 40.88], [-3.48, 5.61, 40.87], [-0.06, 8.85, 40.4], [-3.31, 8.48, 40.33], [1.19, 8.76, 40.02], [-0.76, 9.88, 40.04], [-6.73, 4.27, 39.02], [-4.78, 3.15, 39.01], [-2.23, 4.54, 38.72], [-5.48, 4.17, 38.65], [-0.12, 6.28, 38.17], [-2.06, 7.42, 38.18], [-4.94, 5.13, 37.97], [0.81, 10.58, 37.86], [-0.82, 7.32, 37.81], [-0.3, 8.21, 37.04], [-1.94, 11.4, 36.97], [-1.43, 12.3, 36.2], [-3.06, 9.04, 36.15], [-2.22, 4.65, 36.04], [-2.12, 13.33, 35.84], [-0.19, 12.2, 35.83], [-1.68, 5.59, 35.36], [-4.94, 5.23, 35.29], [-0.45, 5.52, 34.99], [-2.41, 6.6, 34.99], [-3.4, 10.79, 34.05], [-1.49, 9.68, 33.64], [1.09, 11.06, 33.81], [-2.21, 10.75, 33.55], [-1.7, 2.98, 33.11], [-3.71, 3.97, 33.11], [-1.71, 11.8, 32.98], [-0.88, 7.14, 32.65], [-2.48, 3.94, 32.71], [-2.03, 4.82, 31.88], [-3.87, 7.69, 31.71], [-3.24, 8.61, 31.07], [-4.94, 5.33, 30.96], [1.25, 10.87, 31.23], [-3.58, 9.84, 31.18], [-2.2, 8.29, 30.34], [-3.24, 2.01, 30.49], [-1.32, 10.95, 30.46], [-2.0, 2.0, 30.12], [-4.04, 2.9, 30.08]], "largest_force_eV_per_A": 0.062}, "notes_on_the_results": {"warnings": ["In the slab of BaCO₃, the elements' potentials have shifted from the bulk's by amounts that differ by 0.27 eV, and their mean places its edges.", "The joined cell has rearranged, moving an atom of O in BaCO₃ by 1.3 Å, and another search could end elsewhere."]}, "run_times": ["structure search with the learned potential PET-MAD and D3 (265 atoms): 1,001 s on 16 vCPUs (AMD EPYC).", "r²SCAN+rVV10 potentials and edges of a bulk crystal in our DFT code, 2 runs (7 to 20 atoms): 6 to 10 s each on 16 vCPUs (AMD EPYC).", "HSE06 band edges of a bulk crystal in our DFT code, 2 runs (7 to 20 atoms): 8 to 9 s each on 16 vCPUs (AMD EPYC).", "r²SCAN+rVV10 relaxation of a slab in our DFT code, 3 runs (105 to 265 atoms): 126 to 1,229 s each on 16 vCPUs (Intel Xeon).", "r²SCAN+rVV10 single point of a slab in our DFT code, 3 runs (105 to 265 atoms): 70 to 415 s each on 16 vCPUs (Intel Xeon)."]}